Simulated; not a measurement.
{"formula": "Na4RuN3", "space_group": "Cc", "property": "magnetic ground state among collinear orders", "method": {"name": "r²SCAN", "program": "dft", "known_error": "On insulators without a U in our tests, it told rightly whether a magnet has a net moment or is an antiferromagnet in 124 of 135, missed measured ordered moments by 0.4 μB on average, and gave an order to 9 of 22 that really have none. Its competing phases and elements may have used any of our builds. Put on one zero, their energies agreed within 0.13 meV per atom in nine of ten, but about one magnetic run in fifty ended in another state."}, "notes": ["The moments are spins alone, and a site's is that within a sphere whose radius is about 0.4 of its atom's shortest bond.", "A label such as N1 counts that element's sites, in the structure's order."], "caution": "Some of these results are doubtful; see the notes after them.", "structure": {"cell": {"a": 10.839, "b": 5.959, "c": 8.662, "beta": 114.22}, "sites": [["Na", "4a", 0, 0.1526, 0], ["Na", "4a", 0.0783, 0.3087, 0.678], ["Na", "4a", 0.1921, 0.1678, 0.4074], ["Na", "4a", 0.279, 0.3274, 0.0711], ["Ru", "4a", 0.4074, 0.1541, 0.79], ["N", "4a", 0.0623, 0.4982, 0.9166], ["N", "4a", 0.2496, 0.0159, 0.6961], ["N", "4a", 0.4471, 0.4279, 0.7417]], "relaxed_in": "r²SCAN", "starting_structure": "a guess, made by putting other elements into another crystal's structure, and relaxing or resizing it with learned potentials"}, "values": {"magnetic_order": "antiferromagnetic", "kind_of_order_is_decided_in_this_method": true, "net_moment_μB_per_formula_unit": 0.0, "site_moments_μB": {"Ru": [0.31, -0.31], "N1": [0.28, -0.28], "N2": [0.03, -0.03], "N3": [0.1, -0.1]}, "list_of_orders": [{"order": "the ground state's order (spins opposed in all of the Ru–Ru pairs at 4.70 Å and all at 5.49 Å)", "energy_meV_per_magnetic_atom": -2.1}, {"order": "spins opposed in all of the Ru–Ru pairs at 4.70 Å and half at 5.49 Å", "energy_meV_per_magnetic_atom": -1.8}, {"order": "spins opposed in all of the Ru–Ru pairs at 4.70 Å and none at 5.49 Å", "energy_meV_per_magnetic_atom": -1.2}, {"order": "spins opposed in half of the Ru–Ru pairs at 4.70 Å and half at 5.49 Å", "energy_meV_per_magnetic_atom": -1.0}, {"order": "parallel spins", "energy_meV_per_magnetic_atom": 0}]}, "ground_state": {"method": "r²SCAN", "program": "dft", "energy_above_hull_meV_per_atom": 0}, "notes_on_the_results": {"notes": ["By their coarse meshes of k-points, the list's energies can be several meV off.", "Spins are opposed in all of the Ru–Ru pairs at 4.70 Å and in all at 5.49 Å. The spins form alternating (001) layers, 3.9 Å apart.", "This is the lowest state found from 11 collinear starts. The list's distances and energies, per Ru, are from rougher runs with fewer k-points, on the structure relaxed from parallel spins. With the full k-points, and relaxed only where that promised a gain, this state lies 2.1 meV per Ru below parallel spins. Relaxing this order promised next to no gain, so its structure is the one to which the parallel start relaxed. The list leaves out further states, from −0.9 up.", "Without a U, the gap in r²SCAN of a compound with moments on an open d shell can be several times too narrow.", "The ground state leaves out spin–orbit coupling, which is strong on Ru, and can change or remove the moments, and with them the order and any gap."]}}